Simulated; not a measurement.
{"formula": "TiPtAl", "space_group": "P-62c", "property": "plasma frequency and Fermi velocity", "method": {"name": "r²SCAN", "program": "The DFT code and BoltzTraP2 26.3.1", "known_error": "In our tests on 28 metals, its plasma frequencies missed the measured ones by 13% in the median and were mostly too high, most of all in the magnets Fe and FeSn, at 1.7 and 2.6 times the measured."}, "notes": ["BoltzTraP2 interpolated the bands from 168 irreducible k-points. The sums over the Fermi surface are at 300 K, without spin–orbit coupling. The plasma frequency is Drude's, unscreened. All electrons are taken to have one mean free path λ, which isn't calculated. Correlations that make electrons heavier are left out."], "structure": {"cell": {"a": 6.954, "c": 6.81}, "sites": [["Ti", "6h", 0.0254, 0.4125, 0.25], ["Pt", "2b", 0, 0, 0.25], ["Pt", "4f", "1/3", "2/3", 0.5346], ["Al", "6g", 0.7314, 0, 0]], "relaxed_in": "r²SCAN", "starting_structure": "a guess, made by putting other elements into another crystal's structure, and relaxing or resizing it with learned potentials"}, "values": {"plasma_frequency_eV": 1.46, "rms_fermi_velocity_1e5_m_per_s": 1.67, "resistivity_times_mean_free_path_1e-16_ohm_m2": 42.1, "lowest_plasma_frequency_eV": 1.11, "highest_plasma_frequency_eV": 1.97, "resistivity_times_mean_free_path_along_best_axis_1e-16_ohm_m2": 26.5, "resistivity_times_mean_free_path_along_worst_axis_1e-16_ohm_m2": 59.8}, "ground_state": {"method": "r²SCAN", "program": "dft", "energy_above_hull_meV_per_atom": 0, "magnetic_order": "none"}, "notes_on_the_results": {"notes": ["The plasma frequency is 1.11 eV in the ab plane and 1.97 along c, with a root mean square of 1.46. On their own k-mesh, these sums have 0.46 states per eV and atom at the Fermi level.", "The resistivity times λ is 59.8 × 10⁻¹⁶ Ω m² in the ab plane and 26.5 along c, with a harmonic mean of 42.1."]}, "run_times": {"this_property": ["r²SCAN single point with band energies, 5 runs (18 atoms, 6×6×6 k-mesh): from 11 s (bands at 84 k-points) to 96 s (bands at 320 k-points) on 16 vCPUs, summing to 3.8 min.", "BoltzTraP2, band interpolation and Boltzmann transport, 3 runs (18 atoms, 9 bands): from 3 s (32 irreducible k-points) to 4 s (168 irreducible k-points) on 4 vCPUs (AMD EPYC), summing to 11 s.", "Together these used 61 vCPU-minutes."]}}